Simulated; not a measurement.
{"reaction": "YCl3 + HN(CH3)2 → Y(N(CH3)2)Cl2 + HCl", "what": "Protolysis in the gas: the N(CH3)2 of HN(CH3)2 takes the place of Cl on Y, and that leaves with its H.", "about": "One reaction of two uncharged molecules in the gas. The first is a precursor for atomic layer or chemical vapour deposition, a fragment of one or the product of its earlier exchanges, and the other a co-reactant, etchant, by-product or radical that it may meet. Such reactions run where doses overlap, and are only analogues of those on a surface. The reaction was listed by rule, so the same pair may react faster in another way, and its molecules may never have been made. Each is taken as a monomer, though some, such as BH3 and many of Al's, dimerise. Formulas show which atoms are joined, and no multiple bonds.", "method": {"program": "PySCF 2.15.1, in Gaussian basis sets with density fitting. Elements beyond Kr have scalar-relativistic core potentials, and lighter ones no relativity.", "search": "The learned potential OrbMol-v2 searched each molecule's shapes, conformers and spins. It sought the path from random guesses with the bonds half made, and by drawing the free molecules together, and followed each saddle down on both sides. Isomers of one complex are taken to interconvert freely.", "structures": "The lowest few forms of each molecule and the lowest path's saddles were relaxed in ωB97X-D3(BJ), in def2-TZVP with def2-SVP on C and H. So were that path's intermediates, and the reactants' complex and the deepest one where the potential binds them by over 34 kJ/mol, in one whole spin. That functional also gave the harmonic vibrations (by finite differences), the dipoles, the Mayer bond orders and the Hirshfeld charges, whose free atoms are spherical, spin-restricted Hartree–Fock ones.", "energies": "Single points on those structures in def2-TZVPD, with no counterpoise correction. ωB97M-V is the main method, and each molecule has the spin that is lowest in it. Open shells are unrestricted, and so is a singlet saddle, pair's complex or molecule with a partly filled d shell, where ωB97X-D3(BJ) finds that lower. Those states were tested for stability only in that functional, from which the others start. The d⁰ molecules of Cr, Ru and Os were tested too, unless a doubt says otherwise, but are taken as open shells only where all four functionals prefer that by 8 kJ/mol or more, since exact exchange favours it. Other singlet molecules are restricted and untested. r²SCAN has no exact exchange, and usually puts barriers too low. Spin–orbit coupling is left out, but for the levels of free O, OH and halogen atoms, which are from separate first-order PBE0 runs in our DFT code.", "CCSD(T)": "On restricted Hartree–Fock orbitals with a frozen core, in def2-TZVPP, plus MP2's change on going to def2-QZVPP. It isn't extrapolated to a complete basis. Transition metals' outer s and p shells, and the d shells of Ga to Br and In to I, are correlated in these valence bases with no counterpoise correction, which overbinds their saddles and complexes (by up to 26 kJ/mol, or 39%, in a few tests in MP2).", "thermal_terms": "Ideal gases at 1 bar, of rigid rotors with unscaled harmonic vibrations, each in one conformer. The entropy of modes under about 100 cm⁻¹ is damped by Grimme's formula. All the methods share these terms.", "rates": "Transition-state theory from the free reactants over each saddle, with Eckart's tunnelling. That is in series with their meeting, as hard spheres 5 Å across, and with the products' parting, by detailed balance with such a meeting (or for a single product, with its falling apart at kT/h). They're forward rates, in the limit of high pressure, with any complex in a steady state. An error of 10 kJ/mol changes one eightfold at 300 °C. The shared entropies' error can be tenfold too, and isn't in the spread."}, "known_errors": ["Against measurements on small molecules, ωB97M-V missed three of our five marks. Its reaction enthalpies are off by 7 kJ/mol on average (8%) in 27 cases with no transition metal, which passed, and by 20 (24%) in 14 with one, which missed. Its 16 rates of abstraction are off threefold on average, which passed. Its 12 other rates are off twentyfold, and their changes between like cases by 106%, which missed. The worst are its only two of transition metals: Ti(NMe2)4 with NH3 is ten million times too slow, for no known reason, and Fe(CO)4 with H2, which changes spin, 20,000 times too fast. Its 20 activation energies are off by 7 kJ/mol (42%), which missed. In that order CCSD(T), which lacks that Ti case, is off by 6%, 16%, elevenfold, eightfold and 21%. Four more cases have no calculated rate. Nearly all the rates are of silanes and germanes, and none is of Mo, W, Ru, Rh or Ir, nor of an exchange between centres, a silylation, an addition to an oxo or a transfer of O.", "In 47 random cases with a rate, most of them small, a separate search from other random starts gave one over ten times higher in 1 (2%), by 300,000 times, and over ten times lower in 2.", "DFT refines only the potential's lowest saddle for a stage, unless that fails. "], "molecules": {"YCl3": {"spin": "singlet", "reacting_bonds": ["Y–Cl 2.43 Å, order 1.02"], "charges_e": ["Y +0.87"], "dipole_D": 0.06, "symmetry_number": 6}, "HN(CH3)2": {"spin": "singlet", "reacting_bonds": ["H–N 1.01 Å, order 0.98"], "dipole_D": 1.07, "symmetry_number": 1}, "Y(N(CH3)2)Cl2": {"spin": "singlet", "reacting_bonds": ["Y–N 2.09 Å, order 1.00"], "charges_e": ["Y +0.85"], "dipole_D": 3.07, "symmetry_number": 2}, "HCl": {"spin": "singlet", "reacting_bonds": ["H–Cl 1.28 Å, order 0.99"], "dipole_D": 1.26, "symmetry_number": 1}}, "reaction_enthalpy_at_298_K_kJ_mol": {"ωB97M-V": 107.6, "PW6B95-D3(BJ)": 106.3, "PBE0-D3(BJ)": 104.5, "r²SCAN-D4": 105.6, "CCSD(T)": 102.2, "range": "5.4 kJ/mol, 5% of their mean size", "signs": "agree"}, "of_which_zero_point_kJ_mol": -14.6, "reaction_entropy_at_298_K_J_mol_K": -14.7, "ωB97M-V_reaction_free_energy_at_1_bar_kJ_mol": {"100 °C": 113.5, "200 °C": 115.4, "300 °C": 117.2, "400 °C": 118.9}, "paths": [{"whole_spin": "singlet", "tries": 64, "path": "The lowest found. A lower one may exist.", "stages": [{"no_barrier": "On the potential the free products can fall together into the reactants' complex with no barrier. ωB97X-D3(BJ) single points at 24 places on that approach, from +2 to -312 kJ/mol over those molecules in their lowest spins, show none over 4 kJ/mol, though one between two of them wouldn't show, and that functional and basis tend to bind more than ωB97M-V does."}], "lowest_complexes_found": [{"what": "the reactants' complex", "enthalpy_over_the_free_reactants_at_298_K_kJ_mol": {"ωB97M-V": -163.0, "PW6B95-D3(BJ)": -158.0, "PBE0-D3(BJ)": -162.0, "r²SCAN-D4": -160.9, "range": "5.0 kJ/mol, 3% of their mean size", "signs": "agree"}, "entropy_at_298_K_J_mol_K": -155.7, "parting": ["Y–Cl 2.46 Å, order 0.96", "H–N 1.02 Å, order 0.95"], "forming": ["Y–N 2.39 Å, order 0.40", "H–Cl 3.64 Å, order 0.00"], "charge_on_the_first_reactants_atoms_e": -0.32}]}], "rates": {"no_saddle": "The methods enter only by the reaction's free energy, so their agreement says nothing of the rate's error.", "°C": [100, 200, 300, 400], "log10_rate_constant_cm3_per_molecule_and_s": {"ωB97M-V": [-25.3, -22.1, -20.0, -18.5], "PW6B95-D3(BJ)": [-25.1, -22.0, -19.9, -18.4], "PBE0-D3(BJ)": [-24.9, -21.8, -19.7, -18.3], "r²SCAN-D4": [-25.0, -21.9, -19.8, -18.3], "CCSD(T)": [-24.5, -21.5, -19.5, -18.1], "range": [0.8, 0.6, 0.5, 0.4]}, "ωB97M-V_log10_chance_per_collision": [-15.9, -12.7, -10.6, -9.2], "ωB97M-V_limited_at_300_°C_by": "the products' parting, so this is only a ceiling, and the need to line up can make the real rate far lower"}, "doubts": ["Some of these results are doubtful; see the notes after them."], "notes_on_the_results": {"doubts": ["At 100 °C and 1 bar a complex's free energy in ωB97M-V is 104 kJ/mol under both the free reactants' and the products'. So once collisions have cooled it the pair can be held there, and the products may come far more slowly than this rate, which counts only free reactants."]}, "run_times": ["search over shapes, conformers and spins, with the learned potential OrbMol-v2, 4 runs (2 to 12 atoms): 10 to 36 s each on 4 vCPUs (AMD EPYC).", "ωB97X-D3(BJ) relaxations and vibrations, and single points in four functionals, in PySCF, 2 runs (4 to 12 atoms): 78 to 348 s each on 8 vCPUs (AMD EPYC).", "ωB97X-D3(BJ) relaxations and vibrations, and single points in four functionals, in PySCF, 2 runs (2 to 10 atoms): 8 to 95 s each on 4 vCPUs (AMD EPYC).", "search for a reaction's path, with the learned potential OrbMol-v2 (14 atoms): 391 s on 16 vCPUs (AMD EPYC).", "ωB97X-D3(BJ) single points along a path, in PySCF (14 atoms): 330 s on 8 vCPUs (AMD EPYC).", "ωB97X-D3(BJ) relaxation of a complex, its vibrations, and single points in four functionals, in PySCF (14 atoms): 781 s on 8 vCPUs (AMD EPYC).", "CCSD(T) in a triple-zeta basis, and MP2 in that and a quadruple-zeta one, in PySCF (4 atoms): 117 s on 8 vCPUs (AMD EPYC).", "CCSD(T) in a triple-zeta basis, and MP2 in that and a quadruple-zeta one, in PySCF, 2 runs (2 to 10 atoms): 4 to 91 s each on 4 vCPUs (AMD EPYC).", "CCSD(T) in a triple-zeta basis, and MP2 in that and a quadruple-zeta one, in PySCF (12 atoms): 1,360 s on 16 vCPUs (AMD EPYC)."]}